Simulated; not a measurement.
{"series": "Ideal strengths of zinc-blende InSb", "what_changes": "the load", "about": "These values are gathered from the members' own records, and the series may have further members that aren't given here. A pair of members is compared in the methods that have both. The methods disagree on it if two put it in opposite orders, each by more than any stated margin, and it's otherwise too close to tell if one is within that margin. Signs are counted likewise. A percentage is null where the mean size is within the margin. Agreement between methods doesn't show that they're right.", "quantities": [{"quantity": "the peak stress, in GPa", "methods_and_checks": [{"for": ["tension along [1 0 0]", "tension along [1 1 0]", "tension along [1 1 1]"], "about": "The ideal strength is the first peak of the true stress against the engineering strain, along a path that keeps the cell's periodicity and the symmetry that the load leaves. It is an upper bound for a crystal with no defects, and real ones usually fail far below it. Each functional followed its own path in VASP 6.6.1 (a patched build), but any value of HSE06's is an estimate from a single point. On the cases calculated so far, the main method missed its check against published measurements, most of them taken from abstracts or at second hand: the limit in tension should be at least the strength of the best whiskers, nanowires and sheets, and was 2.4 times that at the median of 31 axes. But it was over 10% below in 5, mostly fcc metals along [1 1 0], whose measurements are themselves doubtful. Over all, the order was right in 84% of the pairs whose measurements differ by over 30%."}, {"for": ["shear on (1 1 1) along [-1 -1 2]", "shear on (1 1 1) along [1 -1 0]", "shear on (1 1 1) along [1 1 -2]"], "about": "The ideal strength is the first peak of the true stress against the engineering strain, along a path that keeps the cell's periodicity and the symmetry that the load leaves. It is an upper bound for a crystal with no defects, and real ones usually fail far below it. Each functional followed its own path in VASP 6.6.1 (a patched build), but any value of HSE06's is an estimate from a single point. On the cases calculated so far, the main method missed its check against published measurements, most of them taken from abstracts or at second hand: a crystal's lowest limit in shear differed from the stress at an indenter's first pop-in by 38% (1.9 GPa) at the median of 22 crystals, and was the higher in 12, and the order was right in 83% of the pairs whose measurements differ by over 30%."}], "members": [{"member": "tension along [1 0 0]", "r2SCAN": 10.5, "PBEsol": 9.01, "RPBE": 7.85, "HSE06": 10.9}, {"member": "tension along [1 1 0]", "r2SCAN": 6.92, "PBEsol": 5.91, "RPBE": 5.89, "HSE06": 7.83}, {"member": "tension along [1 1 1]", "r2SCAN": 8.05, "PBEsol": 8.19, "RPBE": 5.69, "HSE06": 8.09}, {"member": "shear on (1 1 1) along [-1 -1 2]", "r2SCAN": 4.81, "PBEsol": 4.01, "RPBE": 3.74, "HSE06": 5.19}, {"member": "shear on (1 1 1) along [1 -1 0]", "r2SCAN": 3.24, "PBEsol": 2.67, "RPBE": 2.86, "HSE06": 3.66}, {"member": "shear on (1 1 1) along [1 1 -2]", "r2SCAN": 2.77, "PBEsol": 2.28, "RPBE": 2.46, "HSE06": 3.18}], "agreement": {"margin": 0.2, "all methods": {"on_each_member's_sign": {"agree": 6, "disagree": 0}, "on_each_pair's_order": {"agree": 14, "disagree": 0, "too_close_to_tell": 1}}, "PBEsol against r2SCAN": {"on_each_member's_sign": {"agree": 6, "disagree": 0}, "on_each_pair's_order": {"agree": 15, "disagree": 0}, "mean_difference": -0.703, "mean_absolute_difference_as_percent_of_the_mean_size": 12.4, "mean_absolute_difference_in_changes_between_members_as_percent_of_their_mean_size": 18.0}, "RPBE against r2SCAN": {"on_each_member's_sign": {"agree": 6, "disagree": 0}, "on_each_pair's_order": {"agree": 14, "disagree": 0, "too_close_to_tell": 1}, "mean_difference": -1.3, "mean_absolute_difference_as_percent_of_the_mean_size": 21.5, "mean_absolute_difference_in_changes_between_members_as_percent_of_their_mean_size": 32.0}, "HSE06 against r2SCAN": {"on_each_member's_sign": {"agree": 6, "disagree": 0}, "on_each_pair's_order": {"agree": 15, "disagree": 0}, "mean_difference": 0.427, "mean_absolute_difference_as_percent_of_the_mean_size": 7.1, "mean_absolute_difference_in_changes_between_members_as_percent_of_their_mean_size": 8.1}}}, {"quantity": "the strain at the peak, in per cent", "methods_and_checks": [{"for": ["tension along [1 0 0]", "tension along [1 1 0]", "tension along [1 1 1]"], "about": "The ideal strength is the first peak of the true stress against the engineering strain, along a path that keeps the cell's periodicity and the symmetry that the load leaves. It is an upper bound for a crystal with no defects, and real ones usually fail far below it. Each functional followed its own path in VASP 6.6.1 (a patched build), but any value of HSE06's is an estimate from a single point. On the cases calculated so far, the main method missed its check against published measurements, most of them taken from abstracts or at second hand: the limit in tension should be at least the strength of the best whiskers, nanowires and sheets, and was 2.4 times that at the median of 31 axes. But it was over 10% below in 5, mostly fcc metals along [1 1 0], whose measurements are themselves doubtful. Over all, the order was right in 84% of the pairs whose measurements differ by over 30%."}, {"for": ["shear on (1 1 1) along [-1 -1 2]", "shear on (1 1 1) along [1 -1 0]", "shear on (1 1 1) along [1 1 -2]"], "about": "The ideal strength is the first peak of the true stress against the engineering strain, along a path that keeps the cell's periodicity and the symmetry that the load leaves. It is an upper bound for a crystal with no defects, and real ones usually fail far below it. Each functional followed its own path in VASP 6.6.1 (a patched build), but any value of HSE06's is an estimate from a single point. On the cases calculated so far, the main method missed its check against published measurements, most of them taken from abstracts or at second hand: a crystal's lowest limit in shear differed from the stress at an indenter's first pop-in by 38% (1.9 GPa) at the median of 22 crystals, and was the higher in 12, and the order was right in 83% of the pairs whose measurements differ by over 30%."}], "members": [{"member": "tension along [1 0 0]", "r2SCAN": 30.0, "PBEsol": 27.5, "RPBE": 30.0}, {"member": "tension along [1 1 0]", "r2SCAN": 22.5, "PBEsol": 17.5, "RPBE": 25.0}, {"member": "tension along [1 1 1]", "r2SCAN": 17.5, "PBEsol": 18.8, "RPBE": 15.0}, {"member": "shear on (1 1 1) along [-1 -1 2]", "r2SCAN": 28.0, "PBEsol": 26.7, "RPBE": 28.0}, {"member": "shear on (1 1 1) along [1 -1 0]", "r2SCAN": 28.0, "PBEsol": 24.5, "RPBE": 30.0}, {"member": "shear on (1 1 1) along [1 1 -2]", "r2SCAN": 31.5, "PBEsol": 24.5, "RPBE": 31.5}], "agreement": {"margin": 2.0, "all methods": {"on_each_member's_sign": {"agree": 6, "disagree": 0}, "on_each_pair's_order": {"agree": 8, "disagree": 1, "too_close_to_tell": 6}}, "PBEsol against r2SCAN": {"on_each_member's_sign": {"agree": 6, "disagree": 0}, "on_each_pair's_order": {"agree": 8, "disagree": 1, "too_close_to_tell": 6}, "mean_difference": -3.0, "mean_absolute_difference_as_percent_of_the_mean_size": 13.1, "mean_absolute_difference_in_changes_between_members_as_percent_of_their_mean_size": 57.9}, "RPBE against r2SCAN": {"on_each_member's_sign": {"agree": 6, "disagree": 0}, "on_each_pair's_order": {"agree": 10, "disagree": 0, "too_close_to_tell": 5}, "mean_difference": 0.333, "mean_absolute_difference_as_percent_of_the_mean_size": 4.4, "mean_absolute_difference_in_changes_between_members_as_percent_of_their_mean_size": 33.5}}}]}